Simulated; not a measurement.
{"property": "segregation of a dopant, solute or vacancy to a planar fault", "host": "GaAs", "host_structure": "zinc-blende", "fault": "antiphase boundary on (1 1 0)", "guest": "Fe on a site of Ga, neutral", "series": ["Guests on sites of Ga at the antiphase boundary on (1 1 0) in zinc-blende GaAs"], "definition": "A segregation energy is that of the cell with the guest at a site, less that with it at the reference, 9.0 Å from the fault's middle. A negative one means that the fault binds the guest. The two elements change places across the boundary, so that as built like atoms bond, as many of each. As the clean fault relaxed, its two sides moved 0.3 Å sideways from the ideal structure's. The record is for this charge alone, which needn't be the stable one.", "method": "r²SCAN, with plane waves and PAW, in a fixed periodic cell of 216 sites, in which the faults lie 18 Å apart and the guest 11.3 Å from its images. The learned potential PET-MAD, which knows no charge, relaxed 20 starts, with the guest or its neighbours pushed off each site. r²SCAN relaxed every atom, from each ideal site, shaken and without symmetry. The plane waves faded out smoothly about a cutoff of 510 eV, with Gaussian smearing of 0.01 eV, and energies are taken to zero width. The k-mesh was 2×2×1, shifted off Γ. The DFT code's search for lower electronic states ran on each final structure, and included magnetic ones. HSE06 and PBEsol repeated the main sites as single points on r²SCAN's structures, at 390 and 390 eV. The structures were scaled by 0.999 for PBEsol, which brings the pure host to that functional's own volume. There is no spin–orbit coupling, and no vibration or temperature. Neighbours are listed out to 2.99 Å, or to 1.22 times the nearest one's distance if that is more.", "known_errors": "No segregation energy has been checked against a measurement. Wider or longer cells moved ten guests' energies by 0.003 eV (3%) on average, and at most by 0.019. A search with about three times the starts, and harder shakes, changed one of 32 cases drawn at random by over 0.01 eV: an interstitial H, by 0.08. None of those guests had a lone pair.", "doubts": ["Some of these results are doubtful; see the notes after them."], "segregation_energy_on_the_site_nearest_the_fault's_middle_eV": {"r2SCAN": 0.121, "HSE06": 0.003, "PBEsol": -0.07}, "agreement": "The methods disagree on the sign. They span 0.191, or 295% of their mean size.", "lowest_site_near_the_fault": {"height_ang": -3.02, "segregation_energy_eV": {"r2SCAN": -0.072, "HSE06": -0.062, "PBEsol": -0.122}}, "sites": [{"height_ang": -0.95, "segregation_energy_eV": {"r2SCAN": 0.121, "HSE06": 0.003, "PBEsol": -0.07}, "r2SCAN": {"without_the_guest": {"neighbours_ang": "1 Ga at 2.421, 1 As at 2.457, 2 As at 2.477", "bader_charge_e": 0.54}, "neighbours_ang": "3 As at 2.382, 1 Ga at 2.491", "move_off_the_site_ang": 0.17, "bader_charge_e": 0.55, "moment_muB": 3.02, "gap_on_a_mesh_that_misses_the_band_edges_eV": 0.52}}, {"height_ang": -3.02, "segregation_energy_eV": {"r2SCAN": -0.072, "HSE06": -0.062, "PBEsol": -0.122}, "r2SCAN": {"without_the_guest": {"neighbours_ang": "2 As at 2.450, 1 As at 2.464, 1 As at 2.485", "bader_charge_e": 0.76}, "neighbours_ang": "2 As at 2.425, 1 As at 2.433, 1 As at 2.464", "move_off_the_site_ang": 0.01, "bader_charge_e": 0.83, "moment_muB": 3.62, "gap_on_a_mesh_that_misses_the_band_edges_eV": 0.49}}, {"height_ang": -5.04, "segregation_energy_eV": {"r2SCAN": -0.025}, "r2SCAN": {"without_the_guest": {"neighbours_ang": "1 As at 2.444, 1 As at 2.449, 2 As at 2.454", "bader_charge_e": 0.77}, "neighbours_ang": "4 As at 2.425", "move_off_the_site_ang": 0.02, "bader_charge_e": 0.83, "moment_muB": 3.63, "gap_on_a_mesh_that_misses_the_band_edges_eV": 0.57}}, {"height_ang": -7.03, "segregation_energy_eV": {"r2SCAN": -0.006}, "r2SCAN": {"without_the_guest": {"neighbours_ang": "2 As at 2.454, 2 As at 2.461", "bader_charge_e": 0.77}, "neighbours_ang": "2 As at 2.427, 1 As at 2.433, 1 As at 2.439", "move_off_the_site_ang": 0.0, "bader_charge_e": 0.84, "moment_muB": 3.65, "gap_on_a_mesh_that_misses_the_band_edges_eV": 0.55}}, {"height_ang": 9.04, "role": "the reference", "stands_at_eV": 0.0, "r2SCAN": {"without_the_guest": {"neighbours_ang": "4 As at 2.452", "bader_charge_e": 0.77}, "neighbours_ang": "4 As at 2.426", "move_off_the_site_ang": 0.01, "bader_charge_e": 0.84, "moment_muB": 3.65, "gap_on_a_mesh_that_misses_the_band_edges_eV": 0.58}}], "relaxation_volume_at_the_reference_from_the_cell's_pressure_r2SCAN_ang3": -0.9, "clean_fault_r2SCAN": {"energy_mJ_per_m2": 489, "expansion_along_the_normal_ang": 0.043, "volume_for_each_site_ang3": 22.82}, "perfect_crystal_r2SCAN": {"space_group": "F-43m (216)", "unstrained_cell_to_which_the_indices_refer": {"a_ang": 5.668, "b_ang": 5.668, "c_ang": 5.668, "alpha": 90.0, "beta": 90.0, "gamma": 90.0}, "bulk_modulus_at_fixed_shape_and_sites_GPa": 72, "unstrained_gap_eV": 0.96}, "structures_r2SCAN": {"about": "The atoms are those nearest the guest, in Å from it, with z along the fault's normal.", "cell_ang": [[0.0, 11.336, 0.0], [-12.024, 0.0, 0.0], [0.0, 0.0, 36.158]], "at_a_height_of_-0.95_ang": ["Fe 0.000 0.000 0.000", "As 1.996 1.296 0.075", "As -1.995 1.297 0.075", "As 0.001 -1.469 -1.877", "Ga 0.000 -1.598 1.911", "Ga 0.001 -0.039 -3.901", "As -2.025 2.621 2.129", "As 2.027 2.621 2.129", "Ga 2.011 2.814 -1.907", "Ga -2.010 2.815 -1.907", "Ga -2.005 -2.849 -1.959", "Ga 2.007 -2.849 -1.959", "Ga 4.018 -0.113 0.116", "Ga -4.018 -0.113 0.116", "As 0.001 -0.307 4.027", "As 2.004 -3.058 2.071", "As -2.003 -3.059 2.071", "Ga 0.001 4.041 2.020"], "at_the_reference": ["Fe 0.000 0.000 0.000", "As 0.000 1.411 -1.973", "As 0.000 1.410 1.974", "As 1.984 -1.398 0.001", "As -1.984 -1.398 0.001", "Ga 0.000 0.014 -3.988", "Ga 0.000 0.014 3.989", "Ga 2.007 -2.827 -2.002", "Ga 4.003 -0.001 0.000", "Ga -2.006 -2.826 -2.002", "Ga 2.007 -2.827 2.004", "Ga -4.004 -0.001 0.000", "Ga -2.006 -2.827 2.004", "Ga 1.999 2.837 -2.011", "Ga 1.998 2.837 2.012", "Ga -1.998 2.837 -2.011", "Ga -1.998 2.837 2.012"]}, "notes_on_the_results": {"doubts": ["In r²SCAN the DFT code warned of changed_orbitals.", "In HSE06 the DFT code warned of lower_energy_magnetic_state.", "The cell's moment differs by over 1.5 μB between sites, so their energies are of unlike magnetic states."]}, "run_times": ["r²SCAN relaxation of the perfect crystal, in the DFT code (2 atoms): 9 s on 8 vCPUs (AMD EPYC).", "a search of a boundary's structures on the learned potential PET-MAD (36 atoms): 35 s on 16 vCPUs (Intel Xeon).", "r²SCAN relaxation of a fault, with single points of it and of the perfect crystal, in the DFT code (36 atoms): 297 s on 16 vCPUs (AMD EPYC).", "a search of a guest's sites and forms on the learned potential PET-MAD (216 atoms): 128 s on 16 vCPUs (AMD EPYC).", "r²SCAN runs of the wide cell without a guest, in the DFT code, 2 runs (216 atoms): 35 to 178 s each on 16 vCPUs (AMD EPYC).", "r²SCAN relaxation and single point of a guest at one site, in the DFT code, 2 runs (216 atoms): 1,339 to 1,833 s each on 16 vCPUs (AMD EPYC).", "r²SCAN relaxation and single point of a guest at one site, in the DFT code, 2 runs (216 atoms): 976 to 3,886 s each on 32 vCPUs (AMD EPYC, Intel Xeon).", "r²SCAN relaxation and single point of a guest at one site, in the DFT code (216 atoms): 99 s on one H100.", "HSE06 single points on r²SCAN's structures, in the DFT code (216 atoms): 383 s on one H100.", "PBEsol search for the perfect crystal's volume, in the DFT code (2 atoms): 3 s on 8 vCPUs (AMD EPYC).", "PBEsol single points on r²SCAN's structures, in the DFT code, 3 runs (216 atoms): 1,045 to 1,232 s each on 16 vCPUs (Intel Xeon, Intel Xeon 6975P-C)."]}